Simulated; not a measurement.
{"formula": "Cs2NaCmI6", "space_group": "Fm-3m", "property": "Bader charges", "method": {"name": "r²SCAN+rVV10, with Bader's analysis of the density", "program": "our DFT code", "known_error": "In our tests on over 100 crystals, our DFT code's and VASP's mean charges of an element differed by 0.01 e in the median, and by about 0.3 e at most, in perchlorates, where our DFT code's match a calculation with all the electrons."}, "notes": ["A Bader charge is not an oxidation state: in a salt it's usually smaller, and in an alloy it also counts how the atoms share the space.", "Our own script averages the atoms' charges, and gives any maximum of the density on a bond between two like atoms of a non-metal or metalloid to those atoms.", "The values leave out spin–orbit coupling.", "The remaining notes are on the crystal's structure and ground state.", "Nearly all the compounds of Cm from which the hull is built are copies of like elements' compounds, so a missing competing phase is likelier than usual.", "The gap of a halide in r²SCAN+rVV10 is typically 25 to 35% too narrow, by our tests.", "With spin–orbit coupling a gap in r²SCAN+rVV10 is usually too narrow, so it needn't be nearer the real one than the gap without.", "r²SCAN+rVV10 can choose the wrong magnetic order, or give one to a crystal that really has none."], "caution": "The crystal's structure or ground state is in some doubt; see the notes after the results.", "values": {"mean_charges_e": {"Cs": 0.87, "Na": 0.86, "Cm": 1.78, "I": -0.73}, "mean_basin_volumes_Å3": {"Cs": 45.1, "Na": 9.3, "Cm": 20.9, "I": 55.1}}, "structure": {"cell": {"a": 12.202}, "sites": [["Cs", "8c", 0.25, 0.25, 0.25], ["Na", "4a", 0, 0, 0], ["Cm", "4b", 0.5, 0.5, 0.5], ["I", "24e", 0.2507, 0, 0]], "relaxed_in": "r²SCAN+rVV10", "starting_structure": "a guess, made by putting other elements into another crystal's structure, with its cell estimated from like compounds, by learned potentials and a fit to DFT's volumes"}, "ground_state": {"method": "r²SCAN+rVV10", "program": "our DFT code", "energy_above_hull_meV_per_atom": 14, "magnetic_order": "ferromagnetic", "kind_of_order_is_decided_in_this_method": false}, "notes_on_the_results": {"notes": ["The remaining notes are on the crystal's structure and ground state.", "The magnetic order is undecided, since the lowest states are too close to rank with confidence. The spins lie 8.6 Å or more apart and hardly couple, so they would be paramagnetic at all but the lowest temperatures."]}, "run_times": {"this_property": ["Our DFT code, r²SCAN+rVV10 single point with Bader charges (10 atoms, 108 k-points, spin-polarised): 83 s on 4 vCPUs (Intel Xeon)."]}}